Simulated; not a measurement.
{"subject": "Segregation of Pd to the Σ17 (410)[001] symmetric tilt boundary of Cu (fcc)", "series": ["Guests at the Σ17 (410)[001] symmetric tilt boundary of Cu (fcc), in which the guest changes", "Pd at the grain boundaries of Cu (fcc), in which the boundary changes", "Pd at the Σ17 (410)[001] symmetric tilt boundary of fcc metals, in which the host changes"], "method": "Plane-wave PAW r²SCAN, at a cutoff of 450 eV, with no spin–orbit coupling, zero-point energy or entropy. The periodic cell has 162 sites and one guest for every 0.79 nm² of the boundary, 9.1 Å from its images. Its size is fixed, and its second boundary, whose atoms are held, is 12.0 Å away. The learned potential PET-MAD proposed forms at the boundary from 24 starts. r²SCAN relaxed 7 of those forms, mostly the likeliest to be lowest. The perfect crystal, in a cell of 108 sites, was searched likewise. The starts had the guest both on sites and in holes, and an atom that it replaces goes to the perfect crystal. A guest beside a vacancy wasn't tried, and a large one may lie lower there. Relaxations ran to 0.015 eV/Å, looser than the program's default, on 4 k-points with a Gaussian smearing of 0.25 eV. Each energy is a single point on 32 k-points, at a smearing of 0.15 eV, with a search for lower electronic states, extrapolated to no smearing. In those the program solves a few k-points and interpolates to the rest, which isn't its default, and the search's trials take a coarser mesh. The other cells' meshes are about as dense. The other methods are such single points on r²SCAN's lowest structures, scaled to their own volume of Cu: PBEsol (360 eV, lengths × 0.9964) and RPBE (360 eV, lengths × 1.0269). Neighbours are an element's atoms up to 1.25 times as far as its nearest. A segregation energy is a form's energy less that of the guest's lowest form in the perfect crystal, so a negative one means that the boundary binds it. Whether the guest would dissolve or precipitate isn't tested.", "known_errors": "In our tests on 14 cases in metals, twice the area moved the lowest segregation energy by 0.04 eV on average (6% of the mean size, and at most 0.20 eV), and the change in the work of separation by 0.05 eV on average (5% of the mean size, and at most 0.39 eV). Harder searches on other potentials found a form over 0.05 eV lower, in the bulk or at the boundary, in none of 40 random cases, and on the faces in 1 of 40.", "lab_check": "This sort missed its lab check, of segregation energies in metals. Differences between guests' enthalpies in one metal were off by 0.43 eV, or 139% of their measured size. The median of three of our higher-energy boundaries stood for a polycrystal. Ours is the lowest site's energy at 0 K, while a measurement is made hot, and averages over many sites.", "clean_boundary": {"method": "r²SCAN", "crystal": "fcc", "sigma": 17, "disorientation_deg": 28.07, "energy_J_m2": 0.984, "excess_volume_A": 0.25, "work_of_separation_J_m2": 2.79, "roomiest_hole_radius_A": 2.03, "roomiest_hole_radius_in_the_bulk_A": 1.79, "repeat_in_coincidence_cells": 1, "found_by": "A search of 1,750 trials on interatomic potentials, ranked by the learned PET-MAD, varied the grains' slide, the boundary's number of atoms and its repeat, at the crystal's composition. r²SCAN relaxed the lowest candidates, and this is the lowest of those that ended soundly, or the simplest that ties with it."}, "in_the_perfect_crystal": [{"form": "in place of Cu", "r²SCAN": {"site_without_the_guest": {"neighbours": "12 Cu at a mean 2.53 Å", "Voronoi_volume_A3": 11.4}, "guest_to_neighbours_A": {"Cu": [2.57, 2.57, 2.57, 2.57, 2.57, 2.57, 2.57, 2.57, 2.57, 2.57, 2.57, 2.57]}, "guest_Voronoi_volume_A3": 12.0, "largest_move_of_the_host_A": 0.04, "guest_Bader_charge_e": -0.41}}], "at_the_boundary": [{"form": "in place of Cu, on the plane (the roomiest site)", "such_places_per_nm2": 3.79, "r²SCAN": {"site_without_the_guest": {"neighbours": "14 Cu at a mean 2.78 Å", "Voronoi_volume_A3": 14.5}, "guest_to_neighbours_A": {"Cu": [2.63, 2.63, 2.67, 2.67, 2.67, 2.67, 2.87, 2.87, 2.89, 2.89, 2.9, 2.9, 2.93, 2.94]}, "guest_Voronoi_volume_A3": 14.8, "largest_move_of_the_host_A": 0.05, "guest_Bader_charge_e": -0.27, "segregation_energy_eV": -0.51}}, {"form": "in place of Cu, on the plane", "such_places_per_nm2": 3.79, "r²SCAN": {"site_without_the_guest": {"neighbours": "12 Cu at a mean 2.58 Å", "Voronoi_volume_A3": 12.3}, "guest_to_neighbours_A": {"Cu": [2.58, 2.58, 2.62, 2.62, 2.62, 2.63, 2.66, 2.66, 2.66, 2.66, 2.75, 2.75]}, "guest_Voronoi_volume_A3": 13.2, "largest_move_of_the_host_A": 0.15, "guest_Bader_charge_e": -0.39, "segregation_energy_eV": -0.22}}, {"form": "in place of Cu, 2.2 Å from the plane", "such_places_per_nm2": 7.59, "r²SCAN": {"site_without_the_guest": {"neighbours": "12 Cu at a mean 2.58 Å", "Voronoi_volume_A3": 11.9}, "guest_to_neighbours_A": {"Cu": [2.43, 2.5, 2.5, 2.57, 2.59, 2.59, 2.62, 2.65, 2.65, 2.68, 2.85, 2.86]}, "guest_Voronoi_volume_A3": 12.7, "largest_move_of_the_host_A": 0.09, "guest_Bader_charge_e": -0.41, "segregation_energy_eV": -0.08}}, {"form": "in place of Cu, 1.9 Å from the plane", "such_places_per_nm2": 7.59, "r²SCAN": {"site_without_the_guest": {"neighbours": "12 Cu at a mean 2.56 Å", "Voronoi_volume_A3": 11.7}, "guest_to_neighbours_A": {"Cu": [2.45, 2.49, 2.49, 2.54, 2.61, 2.62, 2.63, 2.63, 2.66, 2.66, 2.7, 2.82]}, "guest_Voronoi_volume_A3": 12.5, "largest_move_of_the_host_A": 0.12, "guest_Bader_charge_e": -0.4, "segregation_energy_eV": -0.04}}, {"form": "on a site of Cu, whose atom it has pushed into a hole, on the plane", "such_places_per_nm2": 3.79, "r²SCAN": {"site_without_the_guest": {"neighbours": "14 Cu at a mean 2.78 Å", "Voronoi_volume_A3": 14.5}, "guest_off_that_site_A": 0.41, "guest_to_neighbours_A": {"Cu": [2.37, 2.48, 2.48, 2.64, 2.65, 2.85, 2.86, 2.86, 2.87]}, "guest_Voronoi_volume_A3": 14.1, "largest_move_of_the_host_but_for_the_pushed_atom_A": 0.24, "guest_Bader_charge_e": -0.29, "segregation_energy_eV": 0.01}}, {"form": "in place of Cu, 2.7 Å from the plane", "such_places_per_nm2": 7.59, "r²SCAN": {"site_without_the_guest": {"neighbours": "12 Cu at a mean 2.55 Å", "Voronoi_volume_A3": 11.6}, "guest_to_neighbours_A": {"Cu": [2.51, 2.51, 2.53, 2.54, 2.56, 2.56, 2.59, 2.59, 2.65, 2.65, 2.66, 2.86]}, "guest_Voronoi_volume_A3": 12.4, "largest_move_of_the_host_A": 0.16, "guest_Bader_charge_e": -0.41, "segregation_energy_eV": 0.02}}, {"form": "in place of Cu, on the plane (the tightest site)", "such_places_per_nm2": 3.79, "r²SCAN": {"site_without_the_guest": {"neighbours": "10 Cu at a mean 2.42 Å", "Voronoi_volume_A3": 10.8}, "guest_to_neighbours_A": {"Cu": [2.45, 2.45, 2.46, 2.46, 2.46, 2.46, 2.49, 2.49, 2.6, 2.6]}, "guest_Voronoi_volume_A3": 11.8, "largest_move_of_the_host_A": 0.09, "guest_Bader_charge_e": -0.47, "segregation_energy_eV": 0.37}}], "lowest_form": {"segregation_energy_eV": {"r²SCAN": -0.51, "PBEsol": -0.49, "RPBE": -0.37}, "agreement": "The methods agree on the sign. In r²SCAN, PBEsol and RPBE the boundary binds the guest. They span 0.14 eV, or 27% of the largest."}, "cohesion": {"method": "The cell is parted at the weakest cut that was found for the clean boundary (others may be as weak) by 13 Å of vacuum, with a dipole correction, and relaxed. The change in the work of separation is the guest's energy on the faces less that in its lowest form at the boundary (Rice and Wang's measure), so a positive one strengthens it and a negative one embrittles it. This is ideal brittle parting, with no plasticity, and it matters only as far as the guest gathers there. r²SCAN relaxed 7 of the potential's forms on the faces.", "lab_check": "This sort passed its lab check, of the sign of a guest's effect on cohesion in metals. Most of those measurements are loose, and the size of the change is unchecked.", "with_the_guest_in_its_lowest_form_on_or_just_under_either_face": {"form": "in place of Cu, 1.0 Å beneath the outermost plane of a face, though open to the vacuum", "r²SCAN": {"site_without_the_guest": {"neighbours": "9 Cu at a mean 2.52 Å"}, "guest_to_neighbours_A": {"Cu": [2.54, 2.54, 2.55, 2.59, 2.59, 2.59, 2.63, 2.63, 2.67]}, "largest_move_of_the_host_A": 0.11, "guest_Bader_charge_e": -0.37, "change_in_work_function_eV": 0.04, "segregation_energy_eV": -0.14}, "change_in_work_of_separation_eV_per_guest": {"r²SCAN": 0.36, "PBEsol": 0.39, "RPBE": 0.29}, "at_this_coverage": {"r²SCAN": {"J_m2": 0.07, "percent_of_the_clean_work": 2.6}}, "agreement": "The methods agree on the sign. In r²SCAN, PBEsol and RPBE it raises the work of separation of the boundary. They span 0.10 eV, or 26% of the largest."}, "with_the_guest_left_where_that_cut_finds_it": {"form": "in place of Cu, 0.6 Å beneath the outermost plane of a face, though open to the vacuum", "r²SCAN": {"site_without_the_guest": {"neighbours": "8 Cu at a mean 2.50 Å"}, "guest_to_neighbours_A": {"Cu": [2.57, 2.57, 2.57, 2.57, 2.6, 2.6, 2.61, 2.61]}, "largest_move_of_the_host_A": 0.08, "guest_Bader_charge_e": -0.35, "change_in_work_function_eV": 0.04, "segregation_energy_eV": -0.09}, "change_in_work_of_separation_eV_per_guest": {"r²SCAN": 0.42, "PBEsol": 0.46, "RPBE": 0.33}, "at_this_coverage": {"r²SCAN": {"J_m2": 0.09, "percent_of_the_clean_work": 3.1}}, "agreement": "The methods agree on the sign. In r²SCAN, PBEsol and RPBE it raises the work of this parting, which isn't the easiest. They span 0.13 eV, or 28% of the largest."}}, "structure": {"about": "The lowest form at the boundary, relaxed in r²SCAN, in Å, from the guest outwards. The boundary is normal to z.", "cell": [[5.363, -7.371, 0.0], [5.363, 7.371, 0.0], [0.0, 0.0, 23.923]], "atoms": "Pd 0.00 0.00 0.00; Cu 1.82 -1.90 0.00; Cu -1.82 -1.90 0.00; Cu -1.82 1.57 -1.16; Cu 1.82 1.57 -1.16; Cu -1.82 1.57 1.16; Cu 1.83 1.56 1.16; Cu 0.00 -2.19 -1.85; Cu 0.00 -2.19 1.85; Cu -1.80 -0.58 -2.19; Cu 1.80 -0.58 -2.19; Cu -1.80 -0.58 2.20; Cu 1.80 -0.58 2.20; Cu 0.00 1.12 -2.71; Cu 0.00 1.12 2.72; Cu -3.59 -0.03 0.01; Cu 3.59 -0.03 0.00; Cu 0.00 3.33 -1.53; Cu 0.00 3.32 1.53; Cu 0.00 -3.68 0.00; Cu -1.78 3.69 0.00; Cu 1.79 3.69 0.00; Cu 0.00 -0.99 -4.02; Cu 0.00 -0.99 4.02; Cu -3.58 -2.20 -1.85; Cu 3.58 -2.20 -1.85; Cu -3.58 -2.20 1.86; Cu 3.58 -2.20 1.86; Cu -3.58 1.13 -2.74; Cu 3.59 1.13 -2.74; Cu -3.59 1.13 2.75; Cu 3.59 1.13 2.75; Cu -1.78 -4.03 -1.53; Cu 1.79 -4.03 -1.53; Cu -1.78 -4.03 1.54; Cu 1.78 -4.03 1.54; Cu -1.79 2.94 -3.21; Cu 1.79 2.94 -3.21; Cu 1.79 2.94 3.21; Cu -1.79 2.94 3.21; Cu 1.79 0.73 -4.43; Cu -1.79 0.73 -4.43; Cu 1.78 0.73 4.44; Cu -1.79 0.73 4.44; Cu 1.79 -2.69 -3.61; Cu -1.79 -2.69 -3.61; Cu -1.79 -2.69 3.62; Cu 1.79 -2.69 3.62; Cu 0.00 -4.43 -3.21; Cu 0.00 -4.43 3.21; Cu 3.58 -0.99 -4.02; Cu -3.58 -0.99 -4.02; Cu 3.58 -0.99 4.03; Cu 0.00 2.48 -4.89; Cu -3.58 -0.99 4.03; Cu 0.00 2.48 4.89; Cu 0.00 5.49 0.00; Cu 0.00 4.68 -3.61; Cu 0.00 4.68 3.62; Cu 0.00 -5.82 -1.15; Cu 0.00 -5.82 1.16; Cu 0.00 0.31 -6.18; Cu 0.00 0.30 6.19; Cu 0.00 -3.14 -5.35; Cu 1.78 -1.41 -5.77; Cu -1.79 -1.41 -5.77; Cu 0.00 -3.14 5.36; Cu 1.78 -1.41 5.78; Cu -1.79 -1.41 5.78; Cu 1.79 4.23 -5.35; Cu -1.79 4.23 -5.35; Cu 1.78 4.23 5.36; Cu -1.79 4.23 5.36; Cu 1.78 2.03 -6.61; Cu 0.00 6.79 -2.19; Cu 0.00 6.79 2.20; Cu -1.79 2.03 -6.61; Cu 1.78 2.03 6.61; Cu 3.57 0.31 -6.18; Cu -1.79 2.03 6.61; Cu -1.79 -4.89 -4.90; Cu 1.79 -4.89 -4.90; Cu -3.58 0.31 -6.18; Cu 3.57 0.31 6.19; Cu 1.79 -4.89 4.90; Cu -1.79 -4.89 4.90; Cu -3.58 0.31 6.19; Cu -0.01 -1.84 -7.52; Cu -0.01 -1.84 7.53; Cu 0.00 -6.64 -4.44; Cu 0.00 -6.64 4.45; Cu -0.01 3.78 -7.06; Cu 0.00 3.78 7.07; Cu 1.78 -3.59 -7.07; Cu -1.79 -3.59 -7.07; Cu 1.78 -3.59 7.07; Cu -1.79 -3.59 7.07; Cu 1.78 -0.12 -7.93; Cu -1.79 -0.12 -7.93; Cu 1.78 -0.12 7.94; Cu -1.79 -0.12 7.94; Cu 0.00 5.96 -5.77; Cu 0.00 5.96 5.78; Cu -0.01 1.58 -8.35; Cu 0.00 -5.34 -6.61; Cu -0.01 1.58 8.35; Cu 0.00 -5.34 6.62; Cu 3.57 -1.84 -7.52; Cu -3.58 -1.84 -7.52; Cu 3.57 -1.84 7.53; Cu -3.58 -1.84 7.53; Cu 3.57 1.58 -8.35; Cu -3.58 1.58 -8.35; Cu 3.57 1.58 8.35; Cu -3.58 1.58 8.35; Cu 1.78 3.32 -8.75; Cu -1.79 3.32 -8.75; Cu 1.78 3.32 8.76; Cu -1.79 3.32 8.76; Cu -0.01 -4.05 -8.75; Cu -0.01 -4.05 8.76; Cu 1.78 -2.23 -9.22; Cu -1.80 -2.23 -9.22; Cu 1.78 -2.23 9.23; Cu -1.80 -2.23 9.23; Cu -0.01 -0.53 -9.76; Cu -0.01 -0.53 9.77; Cu 1.78 1.08 -10.11; Cu -1.80 1.08 -10.11; Cu 1.78 1.08 10.11; Cu -1.80 1.08 10.11; Cu 3.57 -0.53 -9.76; Cu -3.58 -0.53 -9.76; Cu 3.57 -0.53 9.77; Cu -3.58 -0.53 9.77; Cu -0.01 5.14 -9.22; Cu -0.01 5.14 9.23; Cu -0.01 7.25 -7.93; Cu -0.01 7.25 7.94; Cu -0.01 2.93 -10.43; Cu -0.01 2.93 10.44; Cu -0.01 -2.66 -10.80; Cu -0.01 -2.66 10.81; Cu 1.78 -4.45 -10.43; Cu -1.80 -4.45 -10.43; Cu 1.78 -4.45 10.44; Cu -1.80 -4.45 10.44; Cu -0.01 -6.29 -10.11; Cu -0.01 -6.29 10.11; Cu 1.78 4.71 -10.80; Cu -1.80 4.71 -10.80; Cu 1.78 4.71 10.81; Cu -1.80 4.71 10.81; Cu -0.01 0.76 -11.96; Cu 1.78 -1.09 -11.96; Cu -1.80 -1.09 -11.96; Cu 1.78 2.57 -11.96; Cu -1.80 2.57 -11.96; Cu 3.57 0.76 -11.96; Cu -3.58 0.76 -11.96; Cu -0.01 -4.80 -11.96; Cu -0.01 6.28 -11.96"}, "run_times": ["relaxations with the learned potential PET-MAD, which propose the guest's sites, 3 runs (108 to 162 atoms): 148 to 305 s each on 16 vCPUs (AMD EPYC).", "r²SCAN relaxation, 13 runs (108 to 163 atoms): 95 to 581 s each on 8 vCPUs (AMD EPYC, Intel Xeon).", "r²SCAN single point, with a search for lower electronic states, in the DFT code, 9 runs (108 to 163 atoms): 354 to 4,005 s each on 16 vCPUs (AMD EPYC, AMD EPYC 9755, Intel Xeon).", "PBEsol stresses of the perfect crystal, for its lattice, in the DFT code (1 atoms): 4 s on 16 vCPUs (AMD EPYC).", "PBEsol single point, with a search for lower electronic states, in the DFT code, 2 runs (108 atoms): 319 to 755 s each on 8 vCPUs (AMD EPYC, AMD EPYC 9755).", "RPBE stresses of the perfect crystal, for its lattice, in the DFT code (1 atoms): 5 s on 16 vCPUs (AMD EPYC).", "RPBE single point, with a search for lower electronic states, in the DFT code, 2 runs (108 atoms): 466 to 731 s each on 8 vCPUs (AMD EPYC, Intel Xeon).", "r²SCAN single point, with a search for lower electronic states, in the DFT code, 2 runs (162 atoms): 61 to 83 s each on one H200.", "PBEsol single point, with a search for lower electronic states, in the DFT code, 2 runs (162 atoms): 546 to 656 s each on 16 vCPUs (AMD EPYC).", "RPBE single point, with a search for lower electronic states, in the DFT code, 2 runs (162 atoms): 647 to 1,580 s each on 16 vCPUs (Intel Xeon).", "r²SCAN relaxation (162 atoms): 13 s on one H200.", "r²SCAN relaxation, 8 runs (162 to 163 atoms): 11 to 16 s each on one H100.", "r²SCAN single point, with a search for lower electronic states, in the DFT code, 3 runs (162 atoms): 75 to 78 s each on one H100.", "PBEsol single point, with a search for lower electronic states, in the DFT code, 2 runs (162 atoms): 32 to 34 s each on one H100.", "PBEsol single point, with a search for lower electronic states, in the DFT code (162 atoms): 30 s on one H200.", "RPBE single point, with a search for lower electronic states, in the DFT code, 2 runs (162 atoms): 34 to 35 s each on one H100.", "RPBE single point, with a search for lower electronic states, in the DFT code (162 atoms): 32 s on one H200."]}